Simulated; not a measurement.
{"material": "amorphous Mg₄₄Si₃₈Al₁₈ oxide", "family": "silicate, aluminate and oxynitride glasses", "design": {"Al": 18, "Mg": 44, "Sr": 0, "La": 0, "Y": 0, "Sc": 0, "Ta": 0, "Ti": 0, "nitrogen": 0}, "nominal_atomic_percent": {"Mg": 17.81, "Si": 15.38, "Al": 7.29, "O": 59.51}, "method": "One small cell of this glass, which a learned potential quenched from the melt. r²SCAN in the DFT code relaxed the atoms without spin, in a cell whose volume the potential had set, and HSE06 was run on the result. A gap lies between a cell's highest filled and lowest empty levels at Γ, so tail and defect states count. The formation energy is from the elements' crystals and O₂ and N₂ molecules, with no correction. The quench is many orders of magnitude faster than any real melt's, and the glass has no hydrogen or pores, so a deposited film may be denser or lighter. This composition may crystallise or unmix when it is really melted.", "check_against_measurements": "None of these values has been checked against measurements.", "atoms_in_the_cell": {"Al": 6, "Mg": 14, "O": 47, "Si": 12}, "shows_crystalline_order": false, "formation_energy_ev_per_atom": -2.95, "r2scan_gap_ev": 4.033, "hse06_gap_ev": 5.12, "relaxation": {"converged": true, "steps": 6, "energy_change_ev": -0.078, "largest_force_left_ev_per_angstrom": 0.033}, "structure_from_the_learned_potential": {"cubic_cell_side_angstrom": 9.95, "positions_angstrom": {"Al": [[0.331, 1.091, 7.192], [3.995, 8.948, 8.506], [5.22, 4.407, 2.82], [4.815, 9.892, 1.454], [3.049, 1.903, 2.583], [1.324, 2.813, 0.03]], "Mg": [[2.876, 3.628, 4.721], [7.908, 5.804, 2.871], [9.638, 0.389, 1.354], [7.173, 5.185, 0.032], [1.442, 5.823, 0.559], [4.87, 6.832, 0.743], [4.815, 9.166, 4.289], [8.255, 7.513, 5.1], [1.883, 9.036, 2.368], [5.889, 1.325, 6.869], [9.194, 6.238, 7.829], [8.112, 0.078, 8.888], [2.097, 8.198, 6.227], [7.924, 3.64, 4.813]], "O": [[2.412, 1.907, 1.004], [9.921, 9.496, 8.166], [8.779, 1.788, 8.035], [5.792, 4.042, 1.163], [7.69, 7.252, 7.053], [8.44, 4.594, 1.485], [8.261, 7.742, 3.132], [3.303, 5.941, 0.04], [0.362, 0.212, 3.168], [5.551, 5.671, 8.943], [4.041, 0.706, 7.947], [1.818, 2.209, 3.887], [1.904, 0.266, 6.328], [4.879, 7.957, 7.366], [0.885, 4.302, 6.371], [4.116, 3.436, 9.228], [9.617, 2.254, 0.72], [3.153, 7.855, 4.495], [2.029, 5.45, 4.403], [4.473, 0.835, 5.481], [5.246, 1.491, 0.912], [8.293, 4.544, 8.36], [4.082, 3.169, 3.259], [1.033, 4.155, 1.636], [4.255, 5.944, 2.865], [2.34, 8.357, 8.257], [6.77, 9.697, 7.592], [9.241, 2.722, 3.304], [8.023, 9.336, 0.848], [0.276, 7.036, 9.285], [1.093, 9.238, 0.579], [5.976, 9.062, 2.496], [7.078, 2.934, 6.452], [1.915, 7.08, 2.292], [6.634, 4.63, 3.773], [3.565, 0.164, 2.704], [4.472, 8.725, 0.22], [0.489, 6.969, 6.092], [1.405, 2.204, 8.16], [6.582, 2.605, 8.979], [2.983, 2.761, 6.459], [9.134, 5.361, 4.595], [9.7, 1.518, 5.534], [6.42, 8.446, 5.243], [3.19, 4.972, 7.44], [1.384, 4.343, 9.024], [6.828, 6.873, 1.235]], "Si": [[2.882, 6.594, 3.474], [4.053, 5.079, 8.838], [3.265, 1.13, 6.551], [0.328, 1.575, 4.047], [7.319, 8.299, 1.919], [0.932, 8.514, 9.101], [5.37, 2.854, 0.118], [7.794, 3.072, 7.924], [0.631, 5.534, 5.325], [1.969, 3.765, 7.56], [6.401, 8.262, 6.87], [9.538, 3.494, 1.822]]}}, "structure_relaxed_by_dft": {"cubic_cell_side_angstrom": 9.95, "positions_angstrom": {"Al": [[0.344, 1.072, 7.202], [3.989, 8.975, 8.522], [5.219, 4.418, 2.832], [4.809, 9.901, 1.452], [3.055, 1.919, 2.591], [1.345, 2.798, 0.04]], "Mg": [[2.86, 3.623, 4.748], [7.922, 5.799, 2.838], [9.609, 0.384, 1.369], [7.164, 5.155, 0.022], [1.452, 5.808, 0.543], [4.882, 6.818, 0.694], [4.795, 9.171, 4.278], [8.162, 7.524, 5.074], [1.87, 9.055, 2.366], [5.868, 1.347, 6.867], [9.181, 6.284, 7.827], [8.096, 0.085, 8.869], [2.168, 8.147, 6.265], [7.921, 3.667, 4.808]], "O": [[2.434, 1.893, 1.011], [9.904, 9.48, 8.155], [8.785, 1.8, 8.044], [5.769, 4.065, 1.171], [7.675, 7.287, 7.037], [8.453, 4.578, 1.467], [8.248, 7.743, 3.12], [3.301, 5.94, 0.02], [0.347, 0.224, 3.169], [5.554, 5.667, 8.938], [4.042, 0.712, 7.939], [1.822, 2.197, 3.901], [1.914, 0.226, 6.316], [4.85, 7.979, 7.362], [0.911, 4.245, 6.334], [4.11, 3.443, 9.234], [9.641, 2.235, 0.742], [3.16, 7.846, 4.501], [2.034, 5.447, 4.392], [4.472, 0.812, 5.477], [5.264, 1.502, 0.923], [8.298, 4.562, 8.339], [4.088, 3.18, 3.293], [1.054, 4.148, 1.626], [4.249, 5.951, 2.858], [2.335, 8.374, 8.285], [6.742, 9.711, 7.587], [9.25, 2.742, 3.321], [8.01, 9.338, 0.836], [0.269, 7.049, 9.301], [1.079, 9.266, 0.579], [5.967, 9.048, 2.491], [7.088, 2.937, 6.448], [1.919, 7.098, 2.284], [6.641, 4.665, 3.77], [3.569, 0.17, 2.714], [4.482, 8.727, 0.223], [0.552, 6.924, 6.157], [1.421, 2.169, 8.168], [6.585, 2.648, 8.981], [3.009, 2.733, 6.465], [9.144, 5.382, 4.624], [9.703, 1.5, 5.547], [6.382, 8.454, 5.243], [3.192, 4.955, 7.44], [1.368, 4.315, 9.016], [6.834, 6.869, 1.211]], "Si": [[2.884, 6.603, 3.466], [4.06, 5.075, 8.831], [3.265, 1.1, 6.54], [0.331, 1.578, 4.057], [7.31, 8.294, 1.899], [0.922, 8.526, 9.11], [5.37, 2.869, 0.127], [7.796, 3.085, 7.919], [0.65, 5.523, 5.343], [1.983, 3.731, 7.566], [6.369, 8.282, 6.863], [9.556, 3.483, 1.816]]}}, "run_times": ["a learned potential's quench at 7 K/ps in LAMMPS, 4 melts to a run, 4 runs (398 to 400 atoms): 3,929 to 5,054 s each on 4 vCPUs (AMD EPYC).", "a learned potential's quench of 6 small cells in LAMMPS (79 atoms): 212 s on 4 vCPUs (AMD EPYC).", "r²SCAN relaxation, 6 runs (79 atoms): 21 to 43 s each on 16 vCPUs (AMD EPYC, Intel Xeon).", "r²SCAN single point, 6 runs (79 atoms): 6 to 16 s each on 16 vCPUs (AMD EPYC, Intel Xeon).", "HSE06 single point, 6 runs (79 atoms): 13 to 37 s each on 16 vCPUs (AMD EPYC, Intel Xeon)."]}